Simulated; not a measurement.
{"material": "amorphous Si₉₅Ti₅ oxide", "family": "silicate, aluminate and oxynitride glasses", "design": {"Al": 0, "Mg": 0, "Sr": 0, "La": 0, "Y": 0, "Sc": 0, "Ta": 0, "Ti": 5, "nitrogen": 0}, "nominal_atomic_percent": {"Si": 31.67, "Ti": 1.67, "O": 66.67}, "method": "One small cell of this glass, which a learned potential quenched from the melt. r²SCAN in the DFT code relaxed the atoms without spin, in a cell whose volume the potential had set, and HSE06 was run on the result. A gap lies between a cell's highest filled and lowest empty levels at Γ, so tail and defect states count. The formation energy is from the elements' crystals and O₂ and N₂ molecules, with no correction. The quench is many orders of magnitude faster than any real melt's, and the glass has no hydrogen or pores, so a deposited film may be denser or lighter. This composition may crystallise or unmix when it is really melted.", "check_against_measurements": "None of these values has been checked against measurements.", "atoms_in_the_cell": {"O": 54, "Si": 25, "Ti": 2}, "shows_crystalline_order": false, "formation_energy_ev_per_atom": -2.942, "r2scan_gap_ev": 4.436, "hse06_gap_ev": 5.785, "relaxation": {"converged": true, "steps": 5, "energy_change_ev": -0.065, "largest_force_left_ev_per_angstrom": 0.056}, "structure_from_the_learned_potential": {"cubic_cell_side_angstrom": 10.746, "positions_angstrom": {"O": [[9.376, 6.884, 6.806], [1.732, 3.734, 7.854], [6.47, 5.171, 9.168], [0.697, 10.532, 8.69], [8.659, 8.456, 4.742], [2.61, 6.091, 4.843], [4.29, 4.272, 7.856], [3.633, 8.262, 1.307], [6.375, 1.688, 5.059], [7.427, 2.113, 2.54], [3.478, 1.913, 1.096], [2.616, 8.936, 7.889], [0.183, 10.054, 0.694], [3.757, 7.083, 9.37], [10.266, 7.632, 9.218], [1.243, 3.622, 1.043], [1.44, 9.696, 2.946], [1.786, 6.413, 7.721], [3.842, 8.244, 4.201], [1.862, 0.117, 6.202], [8.511, 9.076, 7.894], [7.102, 4.204, 0.874], [6.917, 10.206, 4.026], [6.578, 4.707, 6.618], [8.76, 0.049, 5.854], [10.651, 6.888, 4.486], [0.359, 6.017, 0.454], [0.199, 8.884, 6.865], [5.94, 6.507, 0.54], [8.577, 6.036, 10.439], [4.195, 10.694, 2.557], [7.489, 1.81, 10.669], [6.729, 4.064, 4.064], [2.91, 5.625, 1.095], [0.45, 1.372, 2.247], [2.594, 0.005, 10.422], [3.277, 2.224, 9.191], [6.253, 2.714, 8.434], [8.053, 5.994, 4.806], [0.406, 1.645, 10.389], [6.386, 10.128, 6.583], [4.899, 2.53, 3.081], [1.05, 5.192, 3.026], [5.348, 6.145, 4.731], [9.561, 10.324, 3.18], [7.611, 0.605, 8.444], [10.483, 5.121, 8.68], [5.223, 0.772, 9.968], [2.703, 1.545, 3.957], [0.573, 4.898, 5.904], [3.397, 2.203, 6.491], [4.101, 7.197, 6.707], [9.449, 3.048, 1.147], [4.342, 0.034, 5.257]], "Si": [[0.966, 0.132, 10.239], [0.183, 2.435, 1.039], [7.053, 5.503, 10.642], [3.745, 1.507, 2.658], [5.956, 0.111, 5.197], [1.381, 5.166, 1.425], [9.2, 7.032, 5.194], [8.518, 10.004, 4.399], [7.872, 10.368, 7.2], [7.861, 2.797, 1.132], [3.691, 1.217, 10.376], [6.376, 2.572, 3.688], [5.912, 4.231, 8.0], [6.656, 5.266, 5.1], [3.186, 3.078, 7.841], [3.039, 0.99, 5.476], [0.185, 10.506, 2.295], [1.053, 5.739, 4.561], [9.799, 8.133, 7.749], [10.114, 6.157, 9.907], [6.609, 1.456, 9.377], [0.906, 5.066, 7.519], [3.984, 6.915, 5.117], [3.07, 7.382, 7.936], [1.386, 9.847, 7.385]], "Ti": [[4.119, 6.802, 0.38], [3.211, 9.194, 2.792]]}}, "structure_relaxed_by_dft": {"cubic_cell_side_angstrom": 10.746, "positions_angstrom": {"O": [[9.372, 6.887, 6.835], [1.713, 3.717, 7.851], [6.414, 5.197, 9.16], [0.697, 10.545, 8.675], [8.625, 8.462, 4.821], [2.571, 6.135, 4.842], [4.27, 4.263, 7.845], [3.613, 8.252, 1.272], [6.44, 1.733, 5.073], [7.519, 2.188, 2.574], [3.489, 1.898, 1.09], [2.604, 8.927, 7.925], [0.186, 10.044, 0.678], [3.728, 7.038, 9.373], [10.272, 7.622, 9.221], [1.271, 3.596, 1.081], [1.474, 9.703, 2.909], [1.769, 6.398, 7.71], [3.835, 8.264, 4.204], [1.91, 0.082, 6.188], [8.533, 9.103, 7.911], [7.099, 4.204, 0.842], [6.967, 10.243, 4.043], [6.554, 4.677, 6.614], [8.792, 0.068, 5.872], [10.613, 6.889, 4.487], [0.323, 5.97, 0.447], [0.213, 8.877, 6.866], [5.915, 6.49, 0.552], [8.55, 6.025, 10.395], [4.217, 10.656, 2.516], [7.476, 1.793, 10.714], [6.65, 4.113, 4.031], [2.882, 5.631, 1.098], [0.395, 1.358, 2.235], [2.598, 10.734, 10.419], [3.27, 2.196, 9.177], [6.229, 2.717, 8.473], [8.031, 5.99, 4.839], [0.445, 1.649, 10.382], [6.413, 10.191, 6.605], [4.96, 2.454, 3.051], [1.023, 5.206, 3.028], [5.32, 6.17, 4.753], [9.598, 10.269, 3.206], [7.652, 0.64, 8.47], [10.471, 5.101, 8.671], [5.228, 0.76, 9.974], [2.722, 1.521, 3.933], [0.553, 4.897, 5.896], [3.385, 2.204, 6.474], [4.076, 7.21, 6.715], [9.471, 3.092, 1.076], [4.401, 0.083, 5.232]], "Si": [[0.973, 0.128, 10.231], [0.19, 2.428, 1.025], [7.025, 5.507, 10.624], [3.776, 1.468, 2.641], [6.014, 0.16, 5.209], [1.361, 5.156, 1.429], [9.181, 7.029, 5.228], [8.553, 10.004, 4.43], [7.901, 10.404, 7.219], [7.884, 2.823, 1.127], [3.694, 1.197, 10.367], [6.42, 2.59, 3.694], [5.887, 4.222, 8.005], [6.618, 5.276, 5.114], [3.17, 3.069, 7.832], [3.065, 0.987, 5.457], [0.193, 10.487, 2.282], [1.023, 5.753, 4.562], [9.809, 8.14, 7.757], [10.093, 6.139, 9.893], [6.613, 1.454, 9.402], [0.888, 5.049, 7.509], [3.953, 6.939, 5.127], [3.044, 7.37, 7.948], [1.396, 9.845, 7.384]], "Ti": [[4.099, 6.786, 0.375], [3.231, 9.176, 2.758]]}}, "run_times": ["a learned potential's quench at 7 K/ps in LAMMPS, 4 melts to a run, 4 runs (399 atoms): 3,412 to 3,499 s each on 4 vCPUs (AMD EPYC).", "a learned potential's quench of 6 small cells in LAMMPS (81 atoms): 179 s on 4 vCPUs (AMD EPYC).", "r²SCAN relaxation (81 atoms): 34 s on 16 vCPUs (AMD EPYC).", "r²SCAN single point, 6 runs (81 atoms): 9 to 15 s each on 16 vCPUs (AMD EPYC).", "HSE06 single point, 6 runs (81 atoms): 16 to 50 s each on 16 vCPUs (AMD EPYC).", "r²SCAN relaxation, 5 runs (81 atoms): 27 to 73 s each on 16 vCPUs (AMD EPYC, Intel Xeon)."]}